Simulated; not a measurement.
{"material": "Pm-3m ScPt(110) on P2₁2₁2₁ As₂O₅(101)", "family": "metals on semiconductors and insulators", "design": {"substrate": "As2O5", "film": "ScPt", "fit": 1}, "method": "One abrupt interface between two stoichiometric slabs in vacuum, at 0 K, with the film strained to the substrate. Indices are on the axes of each space group's standard setting. Each crystal was relaxed beforehand in r²SCAN+rVV10 in VASP. The learned potential PET-MAD ranked its faces and endings, and with D3 chose the arrangement, and but for magnetic metals and some other magnets set the film's thinning and inner displacements and each slab's far face, which DFT holds as they are. r²SCAN+rVV10 in our DFT code (PAW, 480 eV, dipole correction) relaxed up to 6 Å on each side of the interface, and the same atoms of each slab alone, for up to three pairs of endings. The values are those of the pair with the highest work of separation less the cost of its two cuts, which is the potential's less what the bare slabs gain in DFT. Band edges are those of the unstrained bulk crystals in HSE06, plus any spin–orbit shift from r²SCAN in VASP, lined up by the atoms' potentials in each slab's middle, and followed to the interface along any field there.", "check_against_measurements": {"summary": "The barriers were compared with published measurements on 249 pairs, whatever face was measured and with a pair's two barriers related by its measured gap, and were 0.45 eV off for electrons and 0.53 for holes (root mean square), with the largest misses on wide gaps. Their differences between two substrates under one metal beat predicting none, though for electrons only narrowly without the gaps of over 5 eV, but those between two metals on one substrate didn't: they were 0.44 eV off against 0.38, though 70% of those measured at 0.2 eV or more had the right sign. The works were compared with those of 62 pairs, mostly from liquid drops on ceramics or glass and then raised by 28% (the median by which the solid metals' calculated surface energies exceed their liquids' measured surface tensions), and were 0.76 J/m² too high on average, most of all on nitrides, SiC and diamond, and their differences were worse than predicting none (1.04 against 0.54 J/m²). The dipole is unchecked. Where two metals' barriers were calculated to differ by 0.65 eV or more, the measured difference was typically a third of that, so a ranking of metals is the calculation's, and may not hold in real contacts. The 25 electron barriers that were calculated at 0.6 eV or less, with 1.5 eV or more for holes, were 0.5 eV too low on average. About a fifth of the library was added after this comparison: most of its magnets, ordered alloys and semimetals, every crystal of over 24 atoms, and those with Pr, Nd or a noble gas. Eleven electron barriers with those metals, seven of them Cr's, were then 0.77 eV off, or 0.43 without Cr on BN, which was 2.2 eV too low. Three more were stopped unfinished.", "properties": {"electron barrier": {"bar": "missed, with an error in a change of substrate of 0.63 eV, against a bar of 0.40 and 1.31 for predicting no change", "least_change_taken_as_resolved": "0.65 eV"}, "hole barrier": {"bar": "missed, with an error in a change of substrate of 0.80 eV, against a bar of 0.40 and 1.71 for predicting no change", "least_change_taken_as_resolved": "0.8 eV"}}, "failed": {"a barrier's change between two metals on one substrate": "an error of 0.44 eV, against a bar of 0.40 and 0.38 for predicting no change", "work of separation": "an error in a change of 1.04 J/m², against a bar of 0.45 and 0.54 for predicting no change"}}, "known_limit": "Against measurements of liquid metals on crystals with a gap, this method's works of separation did worse than predicting no change. They are those of ideal, clean faces, and can be many times the measured ones, above all on diamond, SiC and nitrides.", "warnings": ["Only those faces of As₂O₅ that have small cells were tried, so it may have one of lower energy.", "Nothing tests how far the two crystals would react in time, or whether this interface could be grown. Other faces, endings or oxygen contents can give very different values."], "caution": "Some of these results are doubtful; see the notes after them.", "substrate": {"formula": "As2O5", "space_group": "P2_12_12_1", "lattice_lengths_A": [4.635, 8.477, 8.655], "face": "(101)", "cells_in_the_ending": 1, "outer_planes_before_relaxing": "As, O₃ at 0.6 Å, AsO₄ at 1.2 Å, AsO₂ at 1.5 Å (the cut goes through a plane of As₂, and leaves it partly filled, with As)", "on_the_relaxed_bare_face": "each element's outermost atom lies at a depth of 0.0 Å for As and 0.3 Å for O", "hse06_gap_eV": 3.79, "r2scan_rvv10_gap_without_spin_orbit_coupling_eV": 2.52, "spin_orbit_coupling_included": true, "bare_ionisation_energy_eV": 9.2, "bare_electron_affinity_eV": 5.41}, "film": {"formula": "ScPt", "space_group": "Pm-3m", "lattice_lengths_A": [3.282, 3.282, 3.282], "face": "(110)", "cells_in_the_ending": 1, "outer_planes_before_relaxing": "ScPt, ScPt at 2.3 Å", "on_the_relaxed_bare_face": "each element's outermost atom lies at a depth of 0.0 Å for Sc and 0.2 Å for Pt", "note": "The lattice lengths are the unstrained crystal's, and the bare levels the strained film's.", "bare_work_function_eV": 3.7}, "fit": "11 cells of ScPt(110) on 2 of As₂O₅(101), with [2-21] along [10-1], in 166.5 Å² and 390 atoms; the film is strained by +2.9% and −3.5% in the plane and +0.8% along its normal", "values": {"electron_barrier_eV": 0.19, "hole_barrier_eV": 3.6, "work_of_separation_J_per_m2": 3.28, "shortest_distance_across_A": 1.87, "interface_dipole_eV": -1.89}, "standard_errors": {"electron_barrier_eV": 0.2, "hole_barrier_eV": 0.2, "interface_dipole_eV": 0.2}, "definitions": {"electron_barrier_eV": "The substrate's conduction edge less the Fermi level.", "hole_barrier_eV": "The Fermi level less the substrate's valence edge.", "work_of_separation_J_per_m2": "The energy to part the interface into two relaxed slabs, with the film still strained.", "shortest_distance_across_A": "The shortest distance between an atom of the substrate and one of the film.", "interface_dipole_eV": "How far joining raises the film's levels against the substrate's, from where a common vacuum level puts them.", "standard_errors": "Rough allowances for tied endings, a field in a slab, charge in r²SCAN's bands or a semimetal's gap on the k-mesh. They aren't statistical, and leave out the method's own error."}, "search": ["the learned potential PET-MAD, with D3's dispersion, relaxed 32 placings, and has a work of separation of 3.45 J/m² for this one", "As₂O₅ ends, before relaxing and in one cell of its face, in As, O₃ at 0.6 Å, AsO₄ at 1.2 Å, AsO₂ at 1.5 Å (the cut goes through a plane of As₂, and leaves it partly filled, with As)", "ScPt ends, before relaxing and in one cell of its face, in ScPt, ScPt at 2.3 Å"], "other_endings": [], "bonding": "shortest distance across 1.87 Å (Sc–O, the film's atom first); contacts within 1.17 times their covalent radii and 0.7 Å of both atoms' shortest: Sc–O 15.0 per nm² at 1.87–2.50 Å, Pt–O 0.6 per nm² at 2.08 Å, Pt–As 1.8 per nm² at 2.36–2.40 Å, Sc–As 0.6 per nm² at 2.74 Å", "structure": {"cell_A": [[0.0, 9.818, 0.0], [-16.954, 0.0, 0.0], [0.0, 0.0, 44.8]], "symbols": "As O O O O O As O O O O As O As As O As O O O O As O O O O O As As O O O O O As O O O O As O As As O As O O O O As O O O O O As As O O O O O As O O O O As O As As O As O O O O As O O O O O As As O O O O O As O O O O As O As As O As O O O O As O O O O O As As O O O O O As O O O O As O As As O As O O O O As O O O O O As As O O O O O As O O O O As O As As O As O O O O As O O O O O As As O O O O O As O O O O As O As As O As O O O O As O O O O O As As O O O O O As O O O O As O As As O As O O O O As O O O O O As As O O O O O As O O O O As O As As O As O O O O As O O O O O As As O O O O O As O O O O As O As As O As O O O O As O O O O O As Sc Pt Sc Pt Sc Pt Sc Pt Sc Pt Sc Pt Sc Pt Sc Pt Sc Pt Sc Pt Sc Pt Sc Pt Sc Pt Sc Pt Sc Pt Sc Pt Sc Pt Sc Pt Sc Pt Sc Pt Sc Pt Sc Pt Sc Pt Sc Pt Sc Pt Sc Pt Sc Pt Sc Pt Sc Pt Sc Pt Sc Pt Sc Pt Sc Pt Sc Pt Sc Pt Sc Pt Sc Pt Sc Pt Sc Pt Sc Pt Sc Pt Sc Pt Sc Pt Sc Pt Sc Pt Sc Pt Sc Pt Sc Pt Sc Pt Sc Pt Sc Pt Sc Pt Sc Pt Sc Pt Sc Pt", "substrate_atoms": 280, "positions_from_the_learned_potential_A": [[-7.07, 9.42, 6.7], [-6.66, 1.32, 7.01], [-3.2, 8.39, 7.04], [-0.84, 3.14, 7.12], [-4.24, 0.94, 7.78], [-0.03, 9.27, 7.78], [-5.54, 2.11, 8.13], [-5.95, 8.62, 7.83], [-6.58, 3.56, 8.04], [-2.08, 6.06, 8.1], [-3.52, 5.98, 8.21], [-4.25, 9.03, 8.06], [-4.14, 3.25, 8.16], [-8.32, 3.44, 8.33], [-3.87, 4.56, 9.22], [-8.42, 4.98, 9.12], [-0.25, 8.95, 9.44], [-8.37, 2.15, 9.51], [-5.76, 1.59, 9.74], [-2.38, 4.34, 9.95], [-1.86, 9.4, 9.68], [-1.33, 5.91, 9.8], [-4.3, 8.7, 9.76], [-0.08, 7.29, 9.76], [-5.17, 4.87, 10.22], [-7.53, 9.67, 10.38], [-2.63, 6.9, 10.55], [-7.23, 1.68, 10.81], [-2.94, 8.61, 10.97], [-6.94, 3.38, 11.35], [-3.35, 0.58, 11.39], [-0.87, 5.35, 11.46], [-4.28, 2.95, 11.79], [-0.22, 1.6, 11.88], [-5.53, 4.28, 12.01], [-6.17, 0.93, 12.12], [-6.58, 5.79, 12.07], [-1.56, 8.71, 12.13], [-4.21, 8.07, 12.18], [-4.52, 1.35, 12.31], [-4.06, 5.24, 12.55], [-8.2, 5.74, 12.59], [-3.96, 6.77, 13.27], [-8.29, 7.27, 13.3], [-0.28, 1.34, 13.54], [-8.44, 4.42, 13.64], [-5.79, 3.81, 13.73], [-2.33, 6.72, 13.77], [-1.91, 1.79, 13.78], [-1.29, 8.24, 13.85], [-4.42, 1.1, 13.98], [-0.04, 9.55, 14.07], [-5.16, 7.1, 14.39], [-7.55, 2.1, 14.44], [-2.68, 9.14, 14.52], [-7.19, 3.87, 14.85], [-2.95, 1.02, 15.09], [-6.92, 5.55, 15.42], [-3.31, 2.78, 15.5], [-0.92, 7.6, 15.55], [-4.28, 5.15, 15.88], [-0.18, 3.78, 15.96], [-5.53, 6.46, 16.09], [-6.15, 3.09, 16.16], [-6.56, 7.98, 16.17], [-1.56, 1.07, 16.22], [-4.2, 0.47, 16.3], [-4.52, 3.54, 16.4], [-4.06, 7.43, 16.64], [-8.2, 7.93, 16.68], [-3.96, 8.96, 17.35], [-8.29, 9.46, 17.39], [-0.28, 3.53, 17.63], [-8.44, 6.6, 17.73], [-5.79, 6.0, 17.81], [-2.33, 8.91, 17.85], [-1.91, 3.98, 17.87], [-1.29, 0.61, 17.94], [-4.42, 3.29, 18.07], [-0.04, 1.92, 18.15], [-5.16, 9.29, 18.48], [-7.55, 4.29, 18.53], [-2.68, 1.51, 18.61], [-7.19, 6.05, 18.94], [-2.95, 3.2, 19.18], [-6.92, 7.74, 19.51], [-3.31, 4.97, 19.58], [-0.92, 9.79, 19.63], [-4.28, 7.33, 19.96], [-0.18, 5.97, 20.05], [-5.53, 8.65, 20.18], [-6.15, 5.28, 20.25], [-6.56, 0.35, 20.26], [-1.56, 3.26, 20.3], [-4.2, 2.65, 20.39], [-4.52, 5.72, 20.49], [-4.06, 9.62, 20.72], [-8.2, 0.3, 20.76], [-3.96, 1.33, 21.44], [-8.29, 1.83, 21.48], [-0.32, 5.72, 21.69], [-8.39, 8.89, 21.91], [-5.75, 8.3, 21.94], [-2.33, 1.29, 21.98], [-1.93, 6.19, 22.01], [-1.3, 2.79, 22.0], [-4.44, 5.49, 22.17], [-0.07, 4.12, 22.22], [-5.04, 1.52, 22.73], [-7.51, 6.5, 22.5], [-2.71, 3.69, 22.68], [-7.1, 8.24, 23.04], [-2.99, 5.34, 23.27], [-6.89, 0.06, 23.95], [-3.37, 7.0, 23.9], [-0.89, 2.29, 23.83], [-4.29, 9.35, 24.38], [-0.25, 8.11, 24.11], [-5.39, 0.9, 24.47], [-6.17, 7.37, 24.3], [-6.36, 2.52, 24.5], [-1.53, 5.24, 24.37], [-4.2, 4.72, 24.56], [-4.59, 7.66, 24.93], [-4.0, 1.97, 25.13], [-7.97, 2.8, 24.83], [-4.17, 3.55, 25.77], [-7.91, 4.49, 25.23], [-16.74, 8.32, 25.75], [-8.4, 2.11, 26.35], [-5.66, 0.61, 26.42], [-2.86, 3.59, 26.83], [-1.35, 8.83, 26.57], [-0.94, 5.29, 25.99], [-5.2, 6.83, 26.41], [-16.77, 6.64, 26.29], [-5.47, 3.93, 26.81], [-8.14, 8.78, 26.82], [-2.5, 6.26, 26.74], [-3.0, 7.97, 26.8], [-15.55, 9.42, 6.7], [-15.14, 1.32, 7.01], [-11.68, 8.39, 7.04], [-9.32, 3.14, 7.12], [-12.72, 0.94, 7.78], [-8.51, 9.27, 7.78], [-14.01, 2.11, 8.13], [-14.43, 8.62, 7.83], [-15.06, 3.56, 8.04], [-10.56, 6.06, 8.1], [-11.99, 5.98, 8.21], [-12.73, 9.03, 8.06], [-12.61, 3.25, 8.16], [-16.8, 3.44, 8.33], [-12.35, 4.56, 9.22], [-16.89, 4.98, 9.12], [-8.73, 8.95, 9.44], [-16.85, 2.15, 9.51], [-14.23, 1.59, 9.74], [-10.85, 4.34, 9.95], [-10.34, 9.4, 9.68], [-9.81, 5.91, 9.8], [-12.78, 8.7, 9.76], [-8.56, 7.29, 9.76], [-13.65, 4.87, 10.22], [-16.01, 9.67, 10.38], [-11.11, 6.9, 10.55], [-15.7, 1.68, 10.81], [-11.42, 8.61, 10.97], [-15.41, 3.38, 11.35], [-11.83, 0.58, 11.39], [-9.35, 5.35, 11.46], [-12.76, 2.95, 11.79], [-8.7, 1.6, 11.88], [-14.01, 4.28, 12.01], [-14.65, 0.93, 12.12], [-15.05, 5.79, 12.07], [-10.04, 8.71, 12.13], [-12.69, 8.07, 12.18], [-13.0, 1.35, 12.31], [-12.53, 5.24, 12.55], [-16.67, 5.74, 12.59], [-12.44, 6.77, 13.27], [-16.77, 7.27, 13.3], [-8.76, 1.34, 13.54], [-16.92, 4.42, 13.64], [-14.27, 3.81, 13.73], [-10.8, 6.72, 13.77], [-10.39, 1.79, 13.78], [-9.77, 8.24, 13.85], [-12.9, 1.1, 13.98], [-8.52, 9.55, 14.07], [-13.64, 7.1, 14.39], [-16.03, 2.1, 14.44], [-11.16, 9.14, 14.52], [-15.66, 3.87, 14.85], [-11.42, 1.02, 15.09], [-15.4, 5.55, 15.42], [-11.79, 2.78, 15.5], [-9.4, 7.6, 15.55], [-12.75, 5.15, 15.88], [-8.66, 3.78, 15.96], [-14.01, 6.46, 16.09], [-14.63, 3.09, 16.16], [-15.04, 7.98, 16.17], [-10.03, 1.07, 16.22], [-12.68, 0.47, 16.3], [-13.0, 3.54, 16.4], [-12.53, 7.43, 16.64], [-16.67, 7.93, 16.68], [-12.44, 8.96, 17.35], [-16.77, 9.46, 17.39], [-8.76, 3.53, 17.63], [-16.92, 6.6, 17.73], [-14.27, 6.0, 17.81], [-10.8, 8.91, 17.85], [-10.39, 3.98, 17.87], [-9.77, 0.61, 17.94], [-12.9, 3.29, 18.07], [-8.52, 1.92, 18.15], [-13.64, 9.29, 18.48], [-16.03, 4.29, 18.53], [-11.16, 1.51, 18.61], [-15.66, 6.05, 18.94], [-11.42, 3.2, 19.18], [-15.4, 7.74, 19.51], [-11.79, 4.97, 19.58], [-9.4, 9.79, 19.63], [-12.75, 7.33, 19.96], [-8.66, 5.97, 20.05], [-14.01, 8.65, 20.18], [-14.63, 5.28, 20.25], [-15.04, 0.35, 20.26], [-10.03, 3.26, 20.3], [-12.68, 2.65, 20.39], [-13.0, 5.72, 20.49], [-12.53, 9.62, 20.72], [-16.67, 0.3, 20.76], [-12.44, 1.33, 21.44], [-16.77, 1.83, 21.48], [-8.77, 5.77, 21.69], [-0.01, 8.78, 21.77], [-14.3, 8.18, 21.91], [-10.82, 1.32, 22.05], [-10.43, 6.2, 21.92], [-9.75, 2.82, 21.98], [-12.93, 5.52, 22.21], [-8.54, 4.15, 22.23], [-13.72, 1.56, 22.47], [-16.06, 6.45, 22.6], [-11.17, 3.71, 22.7], [-15.74, 8.2, 22.95], [-11.44, 5.38, 23.21], [-15.48, 0.06, 23.6], [-11.8, 7.05, 23.98], [-9.26, 2.32, 23.86], [-12.81, 9.44, 23.99], [-8.62, 7.97, 24.05], [-14.05, 0.96, 24.14], [-14.67, 7.43, 24.35], [-14.98, 2.53, 24.17], [-9.94, 5.47, 24.2], [-12.45, 4.79, 24.86], [-13.07, 7.9, 24.66], [-12.55, 2.0, 24.65], [-16.55, 2.78, 24.77], [-12.75, 3.33, 25.64], [-16.24, 4.41, 25.24], [-9.2, 8.3, 25.57], [-16.8, 2.18, 26.34], [-14.33, 0.66, 25.83], [-11.67, 2.99, 26.95], [-10.62, 9.09, 25.53], [-9.55, 5.05, 25.81], [-13.13, 7.83, 26.4], [-9.15, 6.67, 26.4], [-14.05, 3.53, 26.75], [-16.18, 9.76, 28.22], [-10.62, 8.2, 28.13], [-11.01, 0.2, 27.83], [-1.13, 9.45, 38.1], [-1.91, 2.3, 37.88], [-0.36, 1.86, 35.76], [-2.68, 0.07, 35.82], [-1.13, 9.47, 33.46], [-1.9, 2.33, 33.46], [-0.41, 1.92, 31.13], [-2.69, 0.12, 31.11], [-1.02, 9.34, 28.68], [-1.9, 2.15, 29.06], [-4.22, 0.52, 38.1], [-4.99, 3.2, 37.88], [-3.45, 2.75, 35.76], [-5.76, 0.97, 35.82], [-4.21, 0.54, 33.46], [-4.98, 3.22, 33.46], [-3.48, 2.88, 31.03], [-5.6, 1.04, 31.02], [-4.37, 0.61, 28.21], [-5.22, 2.98, 29.0], [-2.68, 4.99, 38.1], [-3.45, 7.66, 37.88], [-1.9, 7.22, 35.76], [-4.22, 5.43, 35.82], [-2.67, 5.0, 33.46], [-3.44, 7.68, 33.46], [-1.92, 7.15, 31.11], [-4.36, 5.51, 30.3], [-2.49, 4.93, 28.42], [-3.45, 7.99, 29.12], [-7.3, 1.42, 38.1], [-8.07, 4.09, 37.88], [-6.53, 3.65, 35.76], [-8.85, 1.86, 35.82], [-7.29, 1.43, 33.46], [-8.07, 4.11, 33.46], [-6.52, 3.76, 31.06], [-8.68, 2.18, 31.47], [-7.34, 0.67, 27.48], [-8.11, 4.74, 28.97], [-5.76, 5.88, 38.1], [-6.53, 8.55, 37.88], [-4.99, 8.11, 35.76], [-7.3, 6.32, 35.82], [-5.75, 5.9, 33.46], [-6.52, 8.57, 33.46], [-4.97, 8.13, 31.28], [-7.29, 6.45, 31.2], [-5.79, 5.72, 27.88], [-6.34, 8.43, 29.16], [-10.38, 2.31, 38.1], [-11.15, 4.98, 37.88], [-9.61, 4.54, 35.76], [-11.93, 2.75, 35.82], [-10.38, 2.33, 33.46], [-11.15, 5.0, 33.46], [-9.61, 4.65, 31.16], [-11.98, 2.72, 31.24], [-9.76, 3.04, 27.69], [-11.06, 5.15, 29.11], [-8.84, 6.77, 38.1], [-9.61, 9.44, 37.88], [-8.07, 9.0, 35.76], [-10.39, 7.22, 35.82], [-8.84, 6.79, 33.46], [-9.61, 9.47, 33.46], [-7.96, 9.22, 31.08], [-10.22, 7.36, 31.24], [-8.87, 7.32, 28.53], [-9.36, 1.08, 29.3], [-13.46, 3.2, 38.1], [-14.24, 5.87, 37.88], [-12.69, 5.43, 35.76], [-15.01, 3.64, 35.82], [-13.46, 3.22, 33.46], [-14.23, 5.9, 33.46], [-12.72, 5.43, 31.11], [-15.01, 3.64, 31.11], [-13.08, 3.17, 28.64], [-14.46, 5.66, 29.05], [-11.92, 7.66, 38.1], [-12.69, 0.52, 37.88], [-11.15, 0.08, 35.76], [-13.47, 8.11, 35.82], [-11.92, 7.68, 33.46], [-12.69, 0.54, 33.46], [-11.15, 0.08, 31.08], [-13.34, 8.1, 31.16], [-12.41, 7.37, 28.35], [-13.01, 0.35, 29.14], [-16.55, 4.09, 38.1], [-0.36, 6.77, 37.88], [-15.78, 6.32, 35.76], [-1.14, 4.54, 35.82], [-16.54, 4.11, 33.46], [-0.36, 6.79, 33.46], [-15.74, 6.41, 31.17], [-1.15, 4.55, 31.17], [-16.03, 3.75, 27.4], [-0.28, 6.41, 29.1], [-15.01, 8.56, 38.1], [-15.78, 1.41, 37.88], [-14.23, 0.97, 35.76], [-16.55, 9.0, 35.82], [-15.0, 8.57, 33.46], [-15.77, 1.43, 33.46], [-14.28, 0.97, 31.3], [-16.68, 9.04, 31.36], [-14.59, 9.27, 27.21], [-15.57, 1.72, 29.17]], "relaxed_positions_A": [[-7.07, 9.42, 6.7], [-6.66, 1.32, 7.01], [-3.2, 8.39, 7.04], [-0.84, 3.14, 7.12], [-4.24, 0.94, 7.78], [-0.03, 9.27, 7.78], [-5.54, 2.11, 8.13], [-5.95, 8.62, 7.83], [-6.58, 3.56, 8.04], [-2.08, 6.06, 8.1], [-3.52, 5.98, 8.21], [-4.25, 9.03, 8.06], [-4.14, 3.25, 8.16], [-8.32, 3.44, 8.33], [-3.87, 4.56, 9.22], [-8.42, 4.98, 9.12], [-0.25, 8.95, 9.44], [-8.37, 2.15, 9.51], [-5.76, 1.59, 9.74], [-2.38, 4.34, 9.95], [-1.86, 9.4, 9.68], [-1.33, 5.91, 9.8], [-4.3, 8.7, 9.76], [-0.08, 7.29, 9.76], [-5.17, 4.87, 10.22], [-7.53, 9.67, 10.38], [-2.63, 6.9, 10.55], [-7.23, 1.68, 10.81], [-2.94, 8.61, 10.97], [-6.94, 3.38, 11.35], [-3.35, 0.58, 11.39], [-0.87, 5.35, 11.46], [-4.28, 2.95, 11.79], [-0.22, 1.6, 11.88], [-5.53, 4.28, 12.01], [-6.17, 0.93, 12.12], [-6.58, 5.79, 12.07], [-1.56, 8.71, 12.13], [-4.21, 8.07, 12.18], [-4.52, 1.35, 12.31], [-4.06, 5.24, 12.55], [-8.2, 5.74, 12.59], [-3.96, 6.77, 13.27], [-8.29, 7.27, 13.3], [-0.28, 1.34, 13.54], [-8.44, 4.42, 13.64], [-5.79, 3.81, 13.73], [-2.33, 6.72, 13.77], [-1.91, 1.79, 13.78], [-1.29, 8.24, 13.85], [-4.42, 1.1, 13.98], [-0.04, 9.55, 14.07], [-5.16, 7.1, 14.39], [-7.55, 2.1, 14.44], [-2.68, 9.14, 14.52], [-7.19, 3.87, 14.85], [-2.95, 1.02, 15.09], [-6.92, 5.55, 15.42], [-3.31, 2.78, 15.5], [-0.92, 7.6, 15.55], [-4.28, 5.15, 15.88], [-0.18, 3.78, 15.96], [-5.53, 6.46, 16.09], [-6.15, 3.09, 16.16], [-6.56, 7.98, 16.17], [-1.56, 1.07, 16.22], [-4.2, 0.47, 16.3], [-4.52, 3.54, 16.4], [-4.06, 7.43, 16.64], [-8.2, 7.93, 16.68], [-3.96, 8.96, 17.35], [-8.29, 9.46, 17.39], [-0.28, 3.53, 17.63], [-8.44, 6.6, 17.73], [-5.79, 6.0, 17.81], [-2.33, 8.91, 17.85], [-1.91, 3.98, 17.87], [-1.29, 0.61, 17.94], [-4.42, 3.29, 18.07], [-0.04, 1.92, 18.15], [-5.16, 9.29, 18.48], [-7.55, 4.29, 18.53], [-2.68, 1.51, 18.61], [-7.19, 6.05, 18.94], [-2.95, 3.2, 19.18], [-6.92, 7.74, 19.51], [-3.31, 4.97, 19.58], [-0.92, 9.79, 19.63], [-4.28, 7.33, 19.96], [-0.18, 5.97, 20.05], [-5.53, 8.65, 20.18], [-6.15, 5.28, 20.25], [-6.56, 0.35, 20.26], [-1.56, 3.26, 20.3], [-4.2, 2.65, 20.39], [-4.52, 5.72, 20.49], [-4.06, 9.62, 20.72], [-8.2, 0.3, 20.76], [-3.96, 1.33, 21.44], [-8.29, 1.83, 21.48], [-0.34, 5.72, 21.7], [-8.4, 8.88, 21.88], [-5.75, 8.28, 21.91], [-2.32, 1.28, 21.94], [-1.95, 6.17, 21.98], [-1.3, 2.79, 22.02], [-4.46, 5.46, 22.15], [-0.05, 4.12, 22.19], [-5.05, 1.5, 22.69], [-7.5, 6.49, 22.45], [-2.71, 3.69, 22.65], [-7.1, 8.23, 23.05], [-3.01, 5.34, 23.28], [-6.9, 0.04, 23.91], [-3.38, 7.0, 23.86], [-0.87, 2.28, 23.79], [-4.31, 9.35, 24.39], [-0.21, 8.15, 24.12], [-5.42, 0.88, 24.5], [-6.15, 7.35, 24.25], [-6.4, 2.48, 24.44], [-1.53, 5.27, 24.33], [-4.22, 4.72, 24.51], [-4.58, 7.64, 24.93], [-4.02, 1.98, 25.08], [-8.0, 2.79, 24.82], [-4.2, 3.55, 25.74], [-7.91, 4.48, 25.15], [-16.71, 8.29, 25.78], [-8.44, 2.1, 26.33], [-5.69, 0.65, 26.37], [-2.88, 3.61, 26.77], [-1.32, 8.81, 26.57], [-0.92, 5.25, 25.95], [-5.19, 6.79, 26.37], [-16.77, 6.6, 26.24], [-5.54, 3.91, 26.72], [-8.16, 8.83, 26.74], [-2.44, 6.25, 26.74], [-2.97, 7.95, 26.78], [-15.55, 9.42, 6.7], [-15.14, 1.32, 7.01], [-11.68, 8.39, 7.04], [-9.32, 3.14, 7.12], [-12.72, 0.94, 7.78], [-8.51, 9.27, 7.78], [-14.01, 2.11, 8.13], [-14.43, 8.62, 7.83], [-15.06, 3.56, 8.04], [-10.56, 6.06, 8.1], [-11.99, 5.98, 8.21], [-12.73, 9.03, 8.06], [-12.61, 3.25, 8.16], [-16.8, 3.44, 8.33], [-12.35, 4.56, 9.22], [-16.89, 4.98, 9.12], [-8.73, 8.95, 9.44], [-16.85, 2.15, 9.51], [-14.23, 1.59, 9.74], [-10.85, 4.34, 9.95], [-10.34, 9.4, 9.68], [-9.81, 5.91, 9.8], [-12.78, 8.7, 9.76], [-8.56, 7.29, 9.76], [-13.65, 4.87, 10.22], [-16.01, 9.67, 10.38], [-11.11, 6.9, 10.55], [-15.7, 1.68, 10.81], [-11.42, 8.61, 10.97], [-15.41, 3.38, 11.35], [-11.83, 0.58, 11.39], [-9.35, 5.35, 11.46], [-12.76, 2.95, 11.79], [-8.7, 1.6, 11.88], [-14.01, 4.28, 12.01], [-14.65, 0.93, 12.12], [-15.05, 5.79, 12.07], [-10.04, 8.71, 12.13], [-12.69, 8.07, 12.18], [-13.0, 1.35, 12.31], [-12.53, 5.24, 12.55], [-16.67, 5.74, 12.59], [-12.44, 6.77, 13.27], [-16.77, 7.27, 13.3], [-8.76, 1.34, 13.54], [-16.92, 4.42, 13.64], [-14.27, 3.81, 13.73], [-10.8, 6.72, 13.77], [-10.39, 1.79, 13.78], [-9.77, 8.24, 13.85], [-12.9, 1.1, 13.98], [-8.52, 9.55, 14.07], [-13.64, 7.1, 14.39], [-16.03, 2.1, 14.44], [-11.16, 9.14, 14.52], [-15.66, 3.87, 14.85], [-11.42, 1.02, 15.09], [-15.4, 5.55, 15.42], [-11.79, 2.78, 15.5], [-9.4, 7.6, 15.55], [-12.75, 5.15, 15.88], [-8.66, 3.78, 15.96], [-14.01, 6.46, 16.09], [-14.63, 3.09, 16.16], [-15.04, 7.98, 16.17], [-10.03, 1.07, 16.22], [-12.68, 0.47, 16.3], [-13.0, 3.54, 16.4], [-12.53, 7.43, 16.64], [-16.67, 7.93, 16.68], [-12.44, 8.96, 17.35], [-16.77, 9.46, 17.39], [-8.76, 3.53, 17.63], [-16.92, 6.6, 17.73], [-14.27, 6.0, 17.81], [-10.8, 8.91, 17.85], [-10.39, 3.98, 17.87], [-9.77, 0.61, 17.94], [-12.9, 3.29, 18.07], [-8.52, 1.92, 18.15], [-13.64, 9.29, 18.48], [-16.03, 4.29, 18.53], [-11.16, 1.51, 18.61], [-15.66, 6.05, 18.94], [-11.42, 3.2, 19.18], [-15.4, 7.74, 19.51], [-11.79, 4.97, 19.58], [-9.4, 9.79, 19.63], [-12.75, 7.33, 19.96], [-8.66, 5.97, 20.05], [-14.01, 8.65, 20.18], [-14.63, 5.28, 20.25], [-15.04, 0.35, 20.26], [-10.03, 3.26, 20.3], [-12.68, 2.65, 20.39], [-13.0, 5.72, 20.49], [-12.53, 9.62, 20.72], [-16.67, 0.3, 20.76], [-12.44, 1.33, 21.44], [-16.77, 1.83, 21.48], [-8.79, 5.77, 21.7], [0.01, 8.76, 21.74], [-14.3, 8.15, 21.87], [-10.82, 1.3, 22.01], [-10.45, 6.17, 21.94], [-9.75, 2.82, 22.02], [-12.94, 5.47, 22.18], [-8.54, 4.15, 22.2], [-13.69, 1.61, 22.48], [-16.08, 6.46, 22.6], [-11.19, 3.69, 22.7], [-15.73, 8.21, 22.97], [-11.48, 5.36, 23.25], [-15.46, 0.09, 23.49], [-11.84, 7.05, 23.9], [-9.28, 2.32, 23.83], [-12.81, 9.45, 23.93], [-8.61, 7.92, 24.02], [-14.06, 0.96, 24.14], [-14.65, 7.47, 24.32], [-15.0, 2.52, 24.17], [-10.0, 5.45, 24.24], [-12.55, 4.79, 24.77], [-13.04, 7.93, 24.68], [-12.59, 1.99, 24.69], [-16.56, 2.78, 24.77], [-12.85, 3.36, 25.63], [-16.29, 4.43, 25.16], [-9.2, 8.27, 25.53], [-16.84, 2.19, 26.33], [-14.38, 0.6, 25.79], [-11.72, 3.13, 26.91], [-10.64, 9.01, 25.42], [-9.5, 5.02, 25.84], [-13.11, 7.82, 26.39], [-9.09, 6.65, 26.36], [-14.15, 3.56, 26.73], [-16.18, 9.86, 28.11], [-10.61, 8.23, 27.96], [-11.02, 0.22, 27.7], [-1.13, 9.48, 38.08], [-1.9, 2.34, 37.86], [-0.36, 1.89, 35.74], [-2.67, 0.11, 35.8], [-1.12, 9.5, 33.44], [-1.89, 2.36, 33.44], [-0.39, 1.98, 31.14], [-2.67, 0.18, 31.13], [-0.99, 9.41, 28.69], [-1.81, 2.25, 29.03], [-4.21, 0.55, 38.08], [-4.98, 3.23, 37.86], [-3.44, 2.78, 35.74], [-5.76, 1.0, 35.8], [-4.21, 0.57, 33.44], [-4.98, 3.25, 33.44], [-3.47, 2.89, 31.01], [-5.67, 1.0, 31.07], [-4.36, 0.69, 28.18], [-5.21, 3.02, 29.04], [-2.67, 5.02, 38.08], [-3.44, 7.69, 37.86], [-1.9, 7.25, 35.74], [-4.22, 5.46, 35.8], [-2.66, 5.04, 33.44], [-3.43, 7.71, 33.44], [-1.93, 7.2, 31.08], [-4.32, 5.56, 30.18], [-2.47, 4.9, 28.39], [-3.42, 8.16, 29.09], [-7.29, 1.45, 38.08], [-8.06, 4.12, 37.86], [-6.52, 3.68, 35.74], [-8.84, 1.89, 35.8], [-7.29, 1.46, 33.44], [-8.06, 4.14, 33.44], [-6.5, 3.82, 31.08], [-8.66, 2.21, 31.41], [-7.37, 0.67, 27.52], [-8.12, 4.73, 28.95], [-5.75, 5.91, 38.08], [-6.52, 8.58, 37.86], [-4.98, 8.14, 35.74], [-7.3, 6.35, 35.8], [-5.75, 5.93, 33.44], [-6.52, 8.61, 33.44], [-4.96, 8.12, 31.24], [-7.31, 6.46, 31.2], [-5.81, 5.68, 27.85], [-6.36, 8.44, 29.1], [-10.37, 2.34, 38.08], [-11.15, 5.01, 37.86], [-9.6, 4.57, 35.74], [-11.92, 2.78, 35.8], [-10.37, 2.36, 33.44], [-11.14, 5.04, 33.44], [-9.59, 4.67, 31.18], [-11.94, 2.75, 31.18], [-9.83, 3.05, 27.72], [-11.02, 5.16, 29.13], [-8.83, 6.8, 38.08], [-9.61, 9.48, 37.86], [-8.06, 9.03, 35.74], [-10.38, 7.25, 35.8], [-8.83, 6.82, 33.44], [-9.6, 9.5, 33.44], [-7.96, 9.21, 31.04], [-10.28, 7.36, 31.18], [-8.89, 7.32, 28.52], [-9.4, 1.03, 29.28], [-13.46, 3.23, 38.08], [-14.23, 5.91, 37.86], [-12.69, 5.46, 35.74], [-15.0, 3.68, 35.8], [-13.45, 3.25, 33.44], [-14.22, 5.93, 33.44], [-12.72, 5.48, 31.1], [-14.98, 3.71, 31.09], [-13.11, 3.31, 28.62], [-14.46, 5.75, 29.02], [-11.92, 7.69, 38.08], [-12.69, 0.55, 37.86], [-11.15, 0.11, 35.74], [-13.46, 8.14, 35.8], [-11.91, 7.71, 33.44], [-12.68, 0.57, 33.44], [-11.17, 0.06, 31.1], [-13.4, 8.14, 31.15], [-12.33, 7.42, 28.43], [-12.94, 0.49, 29.09], [-16.54, 4.12, 38.08], [-0.36, 6.8, 37.86], [-15.77, 6.36, 35.74], [-1.13, 4.57, 35.8], [-16.54, 4.14, 33.44], [-0.35, 6.82, 33.44], [-15.78, 6.43, 31.15], [-1.19, 4.59, 31.14], [-16.12, 3.7, 27.55], [-0.28, 6.49, 29.06], [-15.0, 8.59, 38.08], [-15.77, 1.44, 37.86], [-14.23, 1.0, 35.74], [-16.55, 9.03, 35.8], [-14.99, 8.61, 33.44], [-15.76, 1.46, 33.44], [-14.25, 1.03, 31.27], [-16.62, 9.1, 31.31], [-14.55, 9.28, 27.27], [-15.57, 1.73, 29.16]], "largest_force_eV_per_A": 0.067}, "notes_on_the_results": {"warnings": ["As₂O₅'s bare levels, and so the dipole, are those of its partly filled plane, and may be far from a real surface's. So may the line-up, where the crystals hardly bond.", "The Fermi level has reached r²SCAN's own conduction band, whose carriers hold it back, so the barriers are less sure. The edges are read just behind the relaxed atoms.", "The joined cell has rearranged, moving an atom of O in As₂O₅ by 2.7 Å and an atom of Sc in ScPt by 1.7 Å, and another search could end elsewhere.", "The crystals have begun to react or mix, and the values include that. These atoms have lost at least half of their shortest bonds to their own crystal, and are bonded to the other: 6 O of As₂O₅ (from As to Sc), 1 As of As₂O₅ (from O to Pt) and 3 Sc of ScPt (from Pt to O)."]}, "run_times": ["structure search with the learned potential PET-MAD and D3 (390 atoms): 1,864 s on 16 vCPUs (Intel Xeon).", "r²SCAN+rVV10 potentials and edges of a bulk crystal in our DFT code (28 atoms): 23 s on 16 vCPUs (Intel Xeon).", "HSE06 band edges of a bulk crystal in our DFT code (28 atoms): 14 s on 60 vCPUs (AMD EPYC).", "r²SCAN+rVV10 relaxation of a slab in our DFT code (390 atoms): 1,330 s on 60 vCPUs (AMD EPYC).", "r²SCAN+rVV10 single point of a slab in our DFT code (390 atoms): 678 s on 60 vCPUs (AMD EPYC).", "r²SCAN+rVV10 relaxation of a slab in our DFT code, 2 runs (110 to 280 atoms): 126 to 1,574 s each on 16 vCPUs (Intel Xeon).", "r²SCAN+rVV10 single point of a slab in our DFT code, 2 runs (110 to 280 atoms): 318 to 717 s each on 16 vCPUs (Intel Xeon).", "r²SCAN+rVV10 relaxation of a slab in our DFT code, with no result as it stopped with an error, 2 runs: 357 to 496 s each on 16 vCPUs (Intel Xeon)."]}